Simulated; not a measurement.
{"material": "amorphous Si₂₀Te₆₇.₂Se₁₂.₈", "family": "chalcogenide glasses", "design": {"Ge": 0, "As": 0, "Sb": 0, "Si": 20, "Ga": 0, "chalcogens": {"Te": 84, "Se": 16}}, "nominal_atomic_percent": {"Si": 20, "Te": 67.2, "Se": 12.8}, "method": "One small cell of this glass, which a learned potential quenched from the melt. r²SCAN-D3 in the DFT code relaxed the atoms without spin, in a cell whose volume the potential had set, and HSE06 was run on the result. A gap lies between a cell's highest filled and lowest empty levels at Γ. The gap without tail states leaves about four orbitals per hundred atoms out of each band. The formation energy is from the elements' crystals, with no correction. The quench is many orders of magnitude faster than any real melt's, and the glass has no hydrogen or pores, so a deposited film may be denser or lighter. This composition may crystallise or unmix when it is really melted. In tests r²SCAN-D3 lowered the potential's resting cells by 20 to 75 meV/atom, so the potential's structures are approximate.", "check_against_measurements": "None of these values has been checked against measurements.", "atoms_in_the_cell": {"Se": 10, "Si": 16, "Te": 54}, "shows_crystalline_order": false, "formation_energy_ev_per_atom": -0.01, "r2scan_gap_ev": 0.352, "r2scan_gap_without_tail_states_ev": 1.28, "hse06_gap_ev": 0.47, "hse06_gap_without_tail_states_ev": 1.694, "relaxation": {"converged": true, "steps": 23, "energy_change_ev": -2.763, "largest_force_left_ev_per_angstrom": 0.044}, "structure_from_the_learned_potential": {"cubic_cell_side_angstrom": 14.272, "positions_angstrom": {"Se": [[4.805, 1.856, 9.836], [11.351, 4.158, 2.286], [7.345, 10.505, 7.377], [4.804, 5.354, 8.625], [0.767, 4.315, 1.223], [6.013, 14.079, 6.625], [10.538, 0.645, 1.148], [1.904, 11.498, 10.859], [4.958, 0.561, 2.141], [6.026, 12.294, 10.087]], "Si": [[3.501, 2.255, 2.621], [4.818, 4.057, 10.5], [13.62, 9.062, 10.107], [7.293, 10.417, 9.675], [2.943, 1.809, 11.164], [13.379, 5.215, 2.499], [8.802, 8.249, 2.446], [3.925, 13.584, 5.781], [11.456, 3.869, 4.556], [5.766, 12.119, 7.809], [1.303, 13.453, 11.869], [9.783, 4.667, 6.044], [9.399, 12.922, 1.309], [10.064, 7.9, 10.05], [9.687, 0.998, 3.263], [5.665, 7.765, 3.125]], "Te": [[1.4, 7.682, 10.569], [7.163, 9.741, 3.671], [4.393, 4.164, 1.188], [9.157, 7.109, 6.08], [11.688, 14.113, 9.139], [11.116, 11.049, 1.347], [10.562, 6.176, 11.868], [6.165, 2.717, 13.893], [2.355, 7.716, 4.759], [12.679, 9.339, 12.418], [9.614, 10.337, 10.732], [8.006, 2.88, 3.155], [13.684, 9.683, 5.737], [7.682, 12.849, 13.696], [7.684, 3.297, 5.832], [7.946, 6.832, 9.024], [3.496, 8.291, 1.897], [3.315, 0.179, 13.038], [4.224, 7.499, 13.565], [9.002, 0.136, 8.545], [6.186, 8.384, 10.667], [9.49, 9.132, 0.212], [3.471, 11.452, 7.048], [3.806, 2.981, 5.032], [1.644, 7.501, 7.651], [12.98, 4.921, 11.331], [14.193, 11.363, 9.223], [5.855, 11.141, 0.569], [11.466, 1.386, 5.041], [10.443, 3.922, 8.36], [13.705, 4.918, 5.024], [8.588, 1.092, 11.103], [1.48, 11.346, 0.462], [0.453, 7.765, 13.53], [4.385, 10.147, 12.69], [13.152, 7.616, 1.744], [0.654, 10.7, 3.167], [6.781, 4.65, 11.978], [0.802, 0.953, 10.14], [12.242, 12.028, 5.771], [13.58, 13.078, 3.583], [2.196, 1.087, 6.204], [2.318, 4.837, 7.934], [4.898, 6.759, 5.283], [10.84, 7.735, 3.867], [2.663, 4.215, 11.83], [13.186, 4.26, 8.627], [7.308, 6.295, 1.916], [1.023, 1.906, 2.181], [8.446, 13.115, 3.639], [13.837, 13.045, 13.635], [11.173, 0.352, 11.823], [3.779, 12.883, 3.36], [11.989, 8.128, 8.396]]}}, "structure_relaxed_by_dft": {"cubic_cell_side_angstrom": 14.272, "positions_angstrom": {"Se": [[4.834, 1.948, 9.929], [11.19, 4.152, 2.158], [7.632, 10.512, 7.473], [5.233, 5.329, 8.714], [0.849, 4.359, 1.403], [6.031, 13.885, 6.419], [10.292, 0.574, 0.996], [2.223, 12.263, 10.575], [4.92, 0.424, 2.349], [6.045, 12.36, 9.953]], "Si": [[3.304, 2.04, 2.509], [5.158, 4.1, 10.651], [14.028, 9.33, 10.553], [7.439, 10.552, 9.765], [2.973, 2.105, 11.275], [13.299, 5.057, 2.513], [8.511, 8.378, 2.599], [3.868, 13.36, 5.774], [11.222, 3.693, 4.399], [5.879, 11.98, 7.678], [1.215, 13.902, 11.803], [9.649, 4.55, 5.932], [9.157, 12.844, 1.047], [10.265, 8.296, 10.573], [9.435, 0.773, 3.127], [5.353, 7.694, 3.199]], "Te": [[1.82, 7.886, 10.666], [6.725, 9.713, 3.801], [4.455, 4.005, 1.367], [9.501, 7.099, 6.145], [12.0, 13.372, 8.304], [10.821, 11.0, 0.662], [10.794, 6.856, 12.591], [6.308, 2.588, 13.998], [1.711, 7.061, 4.506], [13.831, 9.715, 13.035], [9.596, 10.728, 11.07], [7.848, 2.724, 3.054], [0.188, 9.089, 5.615], [7.356, 13.168, 13.543], [7.468, 3.289, 5.717], [8.398, 7.047, 9.326], [3.411, 7.825, 1.575], [3.275, 0.348, 13.034], [5.138, 7.659, 13.66], [9.458, 0.179, 7.709], [6.282, 8.44, 10.525], [8.838, 9.139, 0.199], [3.609, 11.139, 6.956], [3.411, 2.962, 4.861], [1.684, 6.997, 7.992], [12.597, 4.919, 11.489], [0.249, 11.403, 9.199], [5.3, 11.673, 0.303], [11.229, 1.174, 4.837], [10.387, 3.454, 8.134], [13.474, 4.613, 5.019], [8.893, 0.284, 10.409], [1.155, 12.864, 1.123], [0.453, 7.119, 13.703], [4.225, 10.047, 12.628], [13.122, 7.476, 1.733], [0.501, 10.598, 3.184], [7.191, 4.42, 12.143], [0.689, 1.598, 10.295], [11.814, 11.578, 6.09], [13.276, 12.775, 4.07], [2.185, 0.892, 6.275], [2.839, 4.552, 8.12], [4.34, 6.985, 5.384], [10.704, 8.217, 3.884], [3.096, 4.489, 12.036], [12.71, 4.829, 8.787], [7.225, 6.224, 2.325], [0.906, 1.615, 1.703], [8.286, 12.833, 3.411], [13.571, 13.283, 13.325], [11.456, 0.914, 11.003], [3.707, 12.658, 3.338], [12.204, 8.516, 8.968]]}}, "run_times": ["a learned potential's quench at 0.5 K/ps in LAMMPS, 4 melts to a run, 4 runs (399 to 400 atoms): 5,920 to 6,060 s each on 4 vCPUs (AMD EPYC).", "a learned potential's quench of 6 small cells in LAMMPS (79 atoms): 179 s on 4 vCPUs (AMD EPYC).", "r²SCAN-D3 relaxation, 6 runs (79 to 82 atoms): 231 to 786 s each on 16 vCPUs (Intel Xeon).", "r²SCAN-D3 single point, 6 runs (79 to 82 atoms): 24 to 56 s each on 16 vCPUs (AMD EPYC, Intel Xeon).", "HSE06 single point, 6 runs (79 to 82 atoms): 275 to 549 s each on 16 vCPUs (Intel Xeon)."]}